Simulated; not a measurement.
{"material": "amorphous Si₆₄Y₃₀Ti₆ oxide", "family": "silicate, aluminate and oxynitride glasses", "design": {"Al": 0, "Mg": 0, "Sr": 0, "La": 0, "Y": 30, "Sc": 0, "Ta": 0, "Ti": 6, "nitrogen": 0}, "nominal_atomic_percent": {"Si": 22.46, "Y": 10.53, "Ti": 2.1, "O": 64.91}, "method": "One small cell of this glass, which a learned potential quenched from the melt. r²SCAN in the DFT code relaxed the atoms without spin, in a cell whose volume the potential had set, and HSE06 was run on the result. A gap lies between a cell's highest filled and lowest empty levels at Γ, so tail and defect states count. The formation energy is from the elements' crystals and O₂ and N₂ molecules, with no correction. The quench is many orders of magnitude faster than any real melt's, and the glass has no hydrogen or pores, so a deposited film may be denser or lighter. This composition may crystallise or unmix when it is really melted.", "check_against_measurements": "None of these values has been checked against measurements.", "atoms_in_the_cell": {"O": 52, "Si": 18, "Ti": 2, "Y": 8}, "shows_crystalline_order": false, "formation_energy_ev_per_atom": -3.165, "r2scan_gap_ev": 3.848, "hse06_gap_ev": 5.222, "relaxation": {"converged": true, "steps": 10, "energy_change_ev": -0.148, "largest_force_left_ev_per_angstrom": 0.04}, "structure_from_the_learned_potential": {"cubic_cell_side_angstrom": 10.409, "positions_angstrom": {"O": [[7.446, 6.796, 4.203], [2.336, 5.346, 6.679], [6.805, 8.077, 1.935], [1.832, 1.329, 0.054], [1.993, 1.441, 5.087], [7.659, 5.465, 0.302], [6.432, 1.708, 7.875], [3.707, 6.454, 9.395], [3.911, 2.862, 1.162], [5.681, 4.308, 9.257], [7.508, 9.305, 6.497], [0.531, 9.639, 1.248], [6.545, 10.394, 9.963], [5.452, 3.549, 6.213], [6.122, 0.943, 5.404], [4.354, 9.448, 0.818], [0.783, 3.918, 1.013], [2.308, 9.879, 6.799], [1.693, 2.084, 2.65], [4.897, 6.775, 7.218], [4.111, 2.222, 3.684], [2.29, 4.728, 2.933], [10.059, 6.045, 6.773], [2.371, 7.393, 3.873], [5.109, 8.993, 5.016], [8.303, 4.302, 5.585], [7.339, 9.487, 3.922], [10.363, 3.664, 3.68], [4.297, 5.901, 4.49], [9.335, 8.109, 2.72], [7.863, 5.278, 8.114], [5.808, 4.021, 2.784], [0.995, 9.61, 9.149], [3.652, 6.596, 1.86], [8.078, 3.09, 9.665], [0.973, 7.168, 1.157], [4.208, 1.107, 9.563], [9.207, 0.731, 5.417], [3.957, 1.582, 6.845], [1.675, 7.588, 7.516], [9.769, 3.568, 7.443], [6.255, 7.433, 9.44], [5.962, 1.444, 2.016], [1.299, 1.839, 7.502], [10.14, 9.097, 6.831], [4.481, 9.041, 8.664], [9.715, 1.165, 10.206], [2.811, 3.468, 9.367], [3.146, 10.28, 3.177], [0.937, 5.383, 8.991], [9.042, 8.059, 0.107], [8.797, 0.537, 8.01]], "Si": [[4.804, 7.418, 8.715], [2.741, 1.37, 3.626], [1.114, 6.004, 7.51], [7.8, 8.009, 3.277], [5.043, 2.7, 2.377], [6.488, 9.75, 5.35], [3.186, 6.048, 3.331], [4.94, 10.096, 9.838], [7.248, 4.491, 9.437], [5.536, 1.967, 6.557], [10.126, 8.16, 1.293], [2.432, 1.121, 6.652], [1.109, 9.106, 7.633], [8.918, 4.872, 6.955], [3.246, 2.182, 10.255], [1.09, 3.614, 2.577], [0.595, 0.244, 10.345], [8.923, 10.149, 6.63]], "Ti": [[7.413, 7.238, 0.341], [7.668, 1.295, 9.187]], "Y": [[2.588, 8.562, 1.917], [10.128, 2.606, 5.489], [0.353, 3.076, 9.304], [4.152, 4.6, 7.792], [6.379, 4.945, 4.593], [5.45, 9.979, 2.662], [3.501, 7.652, 5.788], [2.325, 5.463, 0.368]]}}, "structure_relaxed_by_dft": {"cubic_cell_side_angstrom": 10.409, "positions_angstrom": {"O": [[7.445, 6.806, 4.186], [2.319, 5.402, 6.704], [6.837, 8.063, 1.897], [1.859, 1.319, 0.093], [2.032, 1.435, 5.06], [7.592, 5.443, 0.344], [6.402, 1.7, 7.862], [3.703, 6.446, 9.411], [3.917, 2.902, 1.131], [5.653, 4.293, 9.238], [7.501, 9.314, 6.505], [0.542, 9.626, 1.249], [6.53, 10.353, 9.929], [5.459, 3.516, 6.17], [6.096, 0.905, 5.382], [4.363, 9.411, 0.798], [0.771, 3.919, 1.024], [2.296, 9.877, 6.793], [1.711, 2.1, 2.644], [4.91, 6.715, 7.225], [4.148, 2.266, 3.651], [2.304, 4.744, 2.89], [10.048, 6.081, 6.829], [2.38, 7.384, 3.895], [5.084, 8.95, 5.063], [8.288, 4.351, 5.632], [7.318, 9.475, 3.911], [10.397, 3.698, 3.716], [4.288, 5.861, 4.519], [9.338, 8.087, 2.695], [7.865, 5.279, 8.168], [5.84, 4.055, 2.732], [0.998, 9.663, 9.154], [3.681, 6.614, 1.888], [8.026, 3.068, 9.658], [1.005, 7.168, 1.185], [4.215, 1.081, 9.564], [9.175, 0.761, 5.434], [3.95, 1.572, 6.859], [1.664, 7.612, 7.576], [9.795, 3.613, 7.476], [6.256, 7.438, 9.434], [5.969, 1.481, 1.936], [1.278, 1.85, 7.443], [10.123, 9.135, 6.85], [4.468, 8.997, 8.629], [9.737, 1.191, 10.24], [2.795, 3.43, 9.333], [3.217, 10.315, 3.145], [0.948, 5.392, 9.035], [9.073, 7.999, 0.073], [8.791, 0.589, 8.022]], "Si": [[4.806, 7.375, 8.708], [2.784, 1.4, 3.602], [1.099, 6.029, 7.56], [7.802, 8.007, 3.256], [5.058, 2.744, 2.336], [6.466, 9.708, 5.346], [3.198, 6.045, 3.343], [4.929, 10.053, 9.811], [7.209, 4.477, 9.451], [5.522, 1.942, 6.521], [10.136, 8.139, 1.273], [2.422, 1.112, 6.627], [1.096, 9.126, 7.646], [8.92, 4.901, 7.001], [3.257, 2.172, 10.248], [1.082, 3.621, 2.587], [0.603, 0.267, 10.373], [8.899, 10.175, 6.639]], "Ti": [[7.418, 7.215, 0.313], [7.617, 1.291, 9.161]], "Y": [[2.591, 8.549, 1.958], [10.153, 2.628, 5.54], [0.34, 3.087, 9.332], [4.126, 4.552, 7.759], [6.401, 4.948, 4.573], [5.493, 10.023, 2.595], [3.464, 7.602, 5.827], [2.347, 5.435, 0.405]]}}, "run_times": ["a learned potential's quench at 7 K/ps in LAMMPS, 4 melts to a run, 4 runs (399 to 402 atoms): 3,586 to 3,681 s each on 4 vCPUs (AMD EPYC).", "a learned potential's quench of 6 small cells in LAMMPS (80 atoms): 283 s on 4 vCPUs (AMD EPYC).", "r²SCAN relaxation, 6 runs (80 to 82 atoms): 28 to 58 s each on 16 vCPUs (AMD EPYC, Intel Xeon).", "r²SCAN single point, 6 runs (80 to 82 atoms): 9 to 13 s each on 16 vCPUs (AMD EPYC, Intel Xeon).", "HSE06 single point, 6 runs (80 to 82 atoms): 14 to 27 s each on 16 vCPUs (AMD EPYC, Intel Xeon)."]}